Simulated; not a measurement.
{"formula": "Ti10Si3Sb3", "space_group": "P-62m", "property": "Bader charges", "method": {"name": "r²SCAN, with Bader's analysis of the density", "program": "our DFT code", "known_error": "In our tests on over 100 crystals, our DFT code's and VASP's mean charges of an element differed by 0.01 e in the median, and by about 0.3 e at most, in perchlorates, where our DFT code's match a calculation with all the electrons."}, "notes": ["Sites are numbered by element in the order of the structure's list, and are given only where an element's atoms differ by 0.05 e or more.", "A Bader charge is not an oxidation state: in a salt it's usually smaller, and in an alloy it also counts how the atoms share the space.", "Our own script averages the atoms' charges, and gives any maximum of the density on a bond between two like atoms of a non-metal or metalloid to those atoms.", "Electrons between the atoms, as in an electride, count as an atom's unless the density has a maximum there.", "The values leave out spin–orbit coupling."], "values": {"mean_charges_e": {"Ti": 1.06, "Si": -1.85, "Sb": -1.69}, "charges_of_unlike_sites_e": {"Ti1": 1.15, "Ti2": 1.01, "Ti3": 1.03}, "mean_basin_volumes_Å3": {"Ti": 12.3, "Si": 23.4, "Sb": 26.6}}, "structure": {"cell": {"a": 7.727, "c": 5.267}, "sites": [["Ti", "3f", 0.2545, 0, 0], ["Ti", "3g", 0.7622, 0, 0.5], ["Ti", "4h", "1/3", "2/3", 0.2361], ["Si", "3f", 0.6166, 0, 0], ["Sb", "3g", 0.3996, 0, 0.5]], "relaxed_in": "r²SCAN", "starting_structure": "a guess, made by putting other elements into a structure that a learned potential had relaxed, and scaling its cell"}, "ground_state": {"method": "r²SCAN", "program": "our DFT code", "energy_above_hull_meV_per_atom": 90, "magnetic_order": "none"}, "run_times": {"this_property": ["Our DFT code, r²SCAN single point with Bader charges (16 atoms, 490 k-points): 91 s on 4 vCPUs (Intel Xeon)."]}}